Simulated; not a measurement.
{"film": "amorphous In–Ga–Zn oxide (In:Ga:Zn = 2:3:1)", "defect": "one Cl in place of an O", "series": "Cl atoms in place of O in amorphous In–Ga–Zn oxide (In:Ga:Zn = 2:3:1), from site to site", "method": "Plane-wave PAW DFT in our DFT code, at the one k-point (¼, ¼, ¼) and at the film's own fixed lattice. r²SCAN found the structures, with the middle of a smooth cutoff at 330 eV in the searches and then at 540 eV. HSE06, DD-PBE0 and HISS are single points at those structures, at 510 eV. DD-PBE0 has 1/ε∞ = 0.282 of exact exchange, by the film's calculated ε∞, and HISS is a double range-separated hybrid. An even number of electrons was relaxed without spin, and then tested for a lower magnetic state in r²SCAN, but not in the hybrids. \"HSE06, relaxed\" is no single point, but has each structure converged again in HSE06. At each charge DFT relaxed starting structures about the site. Where a first round of those gave a form of the wanted sort, with an even number of electrons, a learned potential proposed more. The lowest form of that sort was taken, which needn't be the lowest in the cell. Where hops were searched, it then settled, step by step, into any lower minimum that it reaches with its charge kept, either over less than 0.2 eV or, if that minimum is no hop away, by a way no higher than its lowest hop. The film wasn't annealed about it. At +1 it's the ion Cl⁻ at the chosen O's site, or within 2.5 Å of it. At −1, r²SCAN searched for a form that traps two further electrons on metals, of which one lies within 4.2 Å of that site or of the ion. Where there is none, or the level (+1/−1) lies over the conduction edge, it's a shallow donor as far as this search shows, and any such trap is at most metastable. Its starts had the ion at or beside its site, so that form and level are for an ion that has had no time to diffuse away. Parting into a neutral vacancy and a distant ion is often lower, and is estimated apart, where both were calculated. That adds the vacancy's formation energy to that of the added ion that is its cell's lowest in r²SCAN, with no interaction or barrier. Charge 0 wasn't searched, since all three traps of one electron that we tested gave it to the band in a larger cell. A hop moves the defect by over 1.5 Å, or changes which anions are bonded to each other. It keeps its charge all the way, and in r²SCAN has a barrier back of at least 0.15 eV. Ways on which the charge leaves for a band weren't aimed at, and don't count. A move of under 2.5 Å counts only if the ion both loses a metal and gains one. Changing places with an O was hardly searched. A hop may only cross the void that it's in, and leaving that can take several times as much, so the lowest doesn't show how mobile it is. Its hops were aimed at places between the film's atoms. Most leave its own site vacant, though an O may move in. Those by way of a second vacancy, which may be far lower, weren't searched. A hop's barrier is r²SCAN's highest saddle over the start, with no zero-point energy or correction for images. Where it has several, those within 0.1 eV of that one were tested too, and some lower ones, as where its prefactor is large. Its rate adds the waiting time over any of them that lengthens the wait by a quarter or more in some method. An untested one may still be the slowest. A rate is along that one way, and counts no time in any minimum but the start. A hop's end may fall further. A single hop may be undone, so these aren't the activation energies of diffusion. Climbing-image nudged elastic bands (NEBs) ran towards the likeliest neighbouring minima. A saddle was sought at each hump, and any that converged was relaxed down both sides, until saddles, or NEBs with no hump, joined the two ends, or a few rounds had run. The lowest hops found are given, with each sort of end in turn. Rates are from harmonic transition-state theory with quantum modes and no thermal expansion, times Skodje and Truhlar's tunnelling factor for a parabolic barrier. A prefactor is one saddle's rate divided by exp(−barrier/kT), so it includes the zero-point energy, which the barrier leaves out. Every method's rate has r²SCAN's prefactor, in which any other mode within 15 cm⁻¹ of zero counts as 15. The modes are the whole cell's, at the lower cutoff. Structures and charges are r²SCAN's. A way that was still unjoined after a few rounds of NEBs was dropped, unless those put it under every joined hop, in which case more were run. In, Ga and Zn count as bonded to O, F or N within 2.65, 2.35 and 2.5 Å, and to Cl within 0.35 more. Two anions are bonded within 2.1 Å, or 2.3 with Cl. A metal's count of O leaves out an added O₂. Its bond to O is broken or made if it passes that length by 0.15 Å on both sides.", "film's_making": "The film is modelled by 8 cubic, periodic and stoichiometric cells of 174 atoms, with no surface and no hydrogen of their own. A learned potential cooled each from a melt, at 10 K/ps from 1,900 to 700 K, at no pressure. r²SCAN relaxed the cells to zero pressure, though a cube keeps a shear stress of about 1 GPa, and aged them: it put a vacancy (neutral, and +2) or a proton at each O, or a hydride beside each metal atom, relaxed, undid that and relaxed again, and kept any form that was over 0.04 eV lower with no O–O or metal–metal bond. A wider search can still find lower ones. A sputtered or ALD film isn't made so, and its structure may differ.", "known_errors": "At 14 sites of seven such defects in two compositions, r²SCAN's search was repeated with about twice the starts and paths. Two, of F and Cl in an O's place, found lower starts and hadn't ended. Of the others' 14 lowest barriers, eight stayed within 0.05 eV, and six fell, by 3 to 23%, so a lower hop is often missed. Converged again in cells four times as large, in r²SCAN at the lower cutoff, 13 barriers moved by 0.06 eV (root mean square; 4% of their mean), and one of them by about 20%. Another, which moves 26 atoms, didn't converge there. At the same structures, 94 r²SCAN barriers, none of them O₂'s, differed in VASP by 0.05 eV (root mean square; 4% of their mean), and the oxide ion's by 9%. Against the RPA at the same structures, 131 barriers of F, Cl, N₂ and the oxide ion differed by 8% in r²SCAN, 4% in HSE06, 5% in DD-PBE0 and 14% in HISS (root mean squares, over their mean of 1.3 eV). These defects' prefactors weren't tested, and nor was the harmonic approximation.", "lab_check": "We know of no measured barrier or rate that is surely this defect's, so these values are unchecked.", "cell": {"atoms": "In24 Ga36 Zn12 O102", "side_Å": 12.95, "film's_density_g/cm³": 5.81}, "site": "cell 5, site 104 (In2Ga2), an O that was chosen at random, apart from its cell's others", "charges": [{"charge": "+1", "start": {"it_is": "a chloride ion", "its_anions": [{"atom": "Cl", "its_metals_(and_how_many_O_each_has)": "Ga at 2.24 Å (3 O), In at 2.61 Å (5 O), Ga at 2.66 Å (5 O), In at 2.74 Å (4 O)", "Bader_charge_e": -0.65}]}, "search": "18 relaxations at neighbouring places, 8 NEBs and 4 saddles, some of which may be the same", "hops": [{"hop": "Cl changes places with an O", "its_move_Å": 2.85, "its_metals": {"kept": "Ga", "lost": "In2Ga", "gained": "GaZn"}, "from_its_site_at_the_start_and_the_end_Å": [0.2, 3.1], "an_O_ends_within_1_Å_of_where_it_was": true, "saddles_on_the_way": 2, "film's_change": {"furthest_move": "O by 3.32 Å", "move_over_0.5_Å": "1 O, 1 Cl and 1 Ga", "bonds_broken": "1 Ga–O and 1 Zn–O", "bonds_made": "1 In–O and 1 Ga–O"}, "saddle": {"its_unstable_mode_moves_most": "O", "its_anions": [{"atom": "Cl", "its_metals_(and_how_many_O_each_has)": "Zn at 2.30 Å (4 O), Zn at 2.46 Å (4 O), Ga at 2.56 Å (4 O)", "Bader_charge_e": -0.68}], "moving_O's_metals": "Ga at 1.73 Å (3 O), Ga at 1.81 Å (4 O)", "atoms_within_3.5_Å_of_the_moving_O_xyz": "O 0.00 0.00 0.00; Ga 0.12 0.66 -1.59; Ga -0.19 0.52 1.72; O 0.96 -0.91 2.30; O 0.59 -0.74 -2.65; Cl -0.41 2.80 0.57; O -1.95 0.29 2.16; O 1.40 -2.58 -0.06; Ga 2.38 -1.76 1.26; O -1.37 -2.65 -1.39; O 0.11 2.21 -2.44; O 3.08 0.16 1.19; Zn 2.98 1.64 -0.06; O 0.74 1.74 2.88", "imaginary_wavenumber_cm⁻¹": 65}, "end": {"it_is": "a chloride ion", "its_anions": [{"atom": "Cl", "its_metals_(and_how_many_O_each_has)": "Ga at 2.29 Å (3 O), Ga at 2.34 Å (3 O), Zn at 2.47 Å (3 O)", "Bader_charge_e": -0.64}]}, "end_over_the_start_eV": {"r²SCAN": 0.39, "HSE06": 0.43, "DD-PBE0": 0.44, "HISS": 0.47, "HSE06, relaxed": 0.43}, "barrier_eV": {"r²SCAN": 2.83, "HSE06": 2.92, "DD-PBE0": 2.96, "HISS": 3.11, "HSE06, relaxed": 2.92}, "barrier's_range_across_methods": {"eV": 0.29, "percent_of_their_mean": 10}, "zero-point_change_eV": -0.02, "rates": {"100 °C": {"prefactor_THz": 30.0, "log10_of_the_rate_per_second": {"r²SCAN": -24.7, "HSE06": -26.0, "DD-PBE0": -26.5, "HISS": -28.6, "HSE06, relaxed": -26.0}, "range_in_decades": 3.9}, "250 °C": {"prefactor_THz": 30.0, "log10_of_the_rate_per_second": {"r²SCAN": -13.7, "HSE06": -14.7, "DD-PBE0": -15.0, "HISS": -16.5, "HSE06, relaxed": -14.7}, "range_in_decades": 2.8}, "400 °C": {"prefactor_THz": 30.0, "log10_of_the_rate_per_second": {"r²SCAN": -7.7, "HSE06": -8.4, "DD-PBE0": -8.7, "HISS": -9.8, "HSE06, relaxed": -8.4}, "range_in_decades": 2.2}}}], "barriers_of_the_other_hops_that_were_found,_in_r²SCAN_at_the_lower_cutoff_eV": [3.14], "notes": ["r²SCAN's search also met a minimum 0.84 eV under the start, with the defect 3.2 Å away and 6 of the atoms moved by over 0.5 Å."]}], "note_on_the_runs": "A run of rough relaxations has up to four, with the time of all and the steps of the longest.", "run_times": ["rough r²SCAN relaxations of a search, in our DFT code, 5 runs (174 atoms): 418 to 1,497 s each on 4 vCPUs (AMD EPYC, AMD EPYC 9755, Intel Xeon).", "rough r²SCAN bands, with their saddles and descents, in our DFT code, 8 runs (174 atoms): 639 to 2,775 s each on 4 vCPUs (AMD EPYC, AMD EPYC 9755, Intel Xeon).", "r²SCAN saddle search and single point, in our DFT code (174 atoms): 382 s on 8 vCPUs (AMD EPYC 9755).", "single points in HSE06, DD-PBE0, HISS, with the search for lower states, in our DFT code, 2 runs (174 atoms): 1,428 to 1,987 s each on 16 vCPUs (AMD EPYC 9755).", "HSE06 saddle search and single point, in our DFT code (174 atoms): 743 s on 16 vCPUs (AMD EPYC).", "r²SCAN relaxation and single point, in our DFT code (174 atoms): 279 s on 8 vCPUs (AMD EPYC 9755).", "HSE06 relaxation and single point, in our DFT code (174 atoms): 848 s on 16 vCPUs (AMD EPYC 9755).", "the whole cell's rough r²SCAN force constants, by finite differences, in our DFT code, 2 runs (174 atoms): 23,744 to 24,151 s each on 4 vCPUs (Intel Xeon)."]}